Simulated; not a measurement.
{"series": "Diffusion of the Al vacancy along grain boundaries of CoAl (CsCl type)", "what_changes": "the boundary", "about": "These values are gathered from the members' own records, and the series may have further members that aren't given here. A pair of members is compared in the methods that have both. The methods disagree on it if two put it in opposite orders, each by more than any stated margin, and it's otherwise too close to tell if one is within that margin. Signs are counted likewise. A percentage is null where the mean size is within the margin. Agreement between methods doesn't show that they're right.", "quantities": [{"quantity": "migration barrier in the easiest direction, in eV", "methods_and_checks": ["Each migration barrier counts from the lowest state in its own cell, so a boundary that binds the mover can have a higher one than the crystal and still carry more. A migration barrier leaves out the cost of forming the defect. Antisites weren't sought beside a guest, while one of the host's own defects stands for any small group that was found with that atom less or more. Too few measurements could be compared to pass or fail our migration barriers in conducting compounds. The mean error of r²SCAN was 1.56 eV for 3 loosely measured activation energies of guests in films of TiN (205% of their size, with all of ours too high). Such measurements disagree widely, and a film may have open gaps between its grains."], "members": [{"member": "Σ3 (112)[1-10] symmetric tilt boundary"}, {"member": "Σ5 (310)[001] symmetric tilt boundary"}, {"member": "Σ9 (221)[1-10] symmetric tilt boundary"}]}, {"quantity": "segregation energy of the lowest state, in eV (negative where it's bound)", "methods_and_checks": ["Each migration barrier counts from the lowest state in its own cell, so a boundary that binds the mover can have a higher one than the crystal and still carry more. A migration barrier leaves out the cost of forming the defect. Antisites weren't sought beside a guest, while one of the host's own defects stands for any small group that was found with that atom less or more. Too few measurements could be compared to pass or fail our migration barriers in conducting compounds. The mean error of r²SCAN was 1.56 eV for 3 loosely measured activation energies of guests in films of TiN (205% of their size, with all of ours too high). Such measurements disagree widely, and a film may have open gaps between its grains. "], "members": [{"member": "Σ3 (112)[1-10] symmetric tilt boundary"}, {"member": "Σ5 (310)[001] symmetric tilt boundary"}, {"member": "Σ9 (221)[1-10] symmetric tilt boundary"}]}, {"quantity": "migration barrier in the easiest direction less the perfect crystal's, in eV", "methods_and_checks": ["Each migration barrier counts from the lowest state in its own cell, so a boundary that binds the mover can have a higher one than the crystal and still carry more. A migration barrier leaves out the cost of forming the defect. Antisites weren't sought beside a guest, while one of the host's own defects stands for any small group that was found with that atom less or more. Too few measurements could be compared to pass or fail our migration barriers in conducting compounds. The mean error of r²SCAN was 1.56 eV for 3 loosely measured activation energies of guests in films of TiN (205% of their size, with all of ours too high). Such measurements disagree widely, and a film may have open gaps between its grains."], "members": [{"member": "Σ3 (112)[1-10] symmetric tilt boundary"}, {"member": "Σ5 (310)[001] symmetric tilt boundary"}, {"member": "Σ9 (221)[1-10] symmetric tilt boundary"}]}, {"quantity": "activation energy of that mover's dilute flux in the easiest direction less the perfect crystal's, in eV (with the segregation energy counted)", "methods_and_checks": ["Each migration barrier counts from the lowest state in its own cell, so a boundary that binds the mover can have a higher one than the crystal and still carry more. A migration barrier leaves out the cost of forming the defect. Antisites weren't sought beside a guest, while one of the host's own defects stands for any small group that was found with that atom less or more. Too few measurements could be compared to pass or fail our migration barriers in conducting compounds. The mean error of r²SCAN was 1.56 eV for 3 loosely measured activation energies of guests in films of TiN (205% of their size, with all of ours too high). Such measurements disagree widely, and a film may have open gaps between its grains. "], "members": [{"member": "Σ3 (112)[1-10] symmetric tilt boundary"}, {"member": "Σ5 (310)[001] symmetric tilt boundary"}, {"member": "Σ9 (221)[1-10] symmetric tilt boundary"}]}]}